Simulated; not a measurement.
{"formula": "GaTi5Se8", "space_group": "P1", "property": "orbital make-up of the electronic states", "method": {"name": "r²SCAN, with Löwdin's projections of the states", "program": "our DFT code", "known_error": "In our tests on 61 crystals, our DFT code and VASP agreed within 0.05 eV on a centre and 1 point on a share nine times in ten, but another choice of orbitals often changes a share by 10 to 60% of itself, and typically moves a centre by 0.1 eV, or by 0.3 for an early metal's d and 0.7 for a metal's p."}, "notes": ["Our DFT code projects the states on free atoms' orbitals, made orthogonal by Löwdin's method, and our own script averages over energy, so counts and shares are approximate.", "A shell's centre is the mean energy of the middle 80% of its filled states, over all its element's atoms, and its marks are the means around their 10% and 90% points. Its count includes its share of the bonds, so a formally empty shell has one too.", "Energies are from the Fermi level, and states are counted down to −17 eV. A shell may have gaps between its marks, so its centre is a mean and needn't be a level. Weight in a distant band can pull a mark far out, and the centre too.", "Densities of states are of both spins, and are converged to about 5%, except beside narrow peaks and in dips. Those at the Fermi level are averaged over about 0.1 eV, so beside a steep edge they take in its tail.", "The rest of the states lies in shells that aren't named, such as most elements' outer s, or in no orbital, as between the atoms. Most metals' empty p shells aren't projected on, so their neighbours' counts and shares take in part of that weight.", "These states are calculated without spin–orbit coupling, which would split Se 4p.", "The remaining notes are on the crystal's structure and ground state.", "Without a U, r²SCAN can turn an insulating sulfide or selenide with moments into a metal, as r²SCAN did GaV₄S₈ in our tests, though most such metals had no gap in HSE06 either.", "r²SCAN can give a metal moments that are too large, or that the real one lacks, and can choose the wrong order."], "values": {"filled_shells": {"Ga 4s": {"electrons_per_atom": 1.8, "centre_eV": -5.0, "lower_mark_eV": -7.1, "upper_mark_eV": -2.4}, "Ga 4p": {"electrons_per_atom": 1.0, "centre_eV": null, "lower_mark_eV": null, "upper_mark_eV": -1.4}, "Ti 3d": {"electrons_per_atom": 2.8, "centre_eV": -2.65, "lower_mark_eV": -6.8, "upper_mark_eV": -0.3}, "Se 4p": {"electrons_per_atom": 4.6, "centre_eV": -3.78, "lower_mark_eV": -5.7, "upper_mark_eV": -2.2}}, "states_at_the_fermi_level_per_eV_per_atom": 0.34, "mean_states_per_eV_per_atom_in_ranges_from_the_fermi_level": {"−1.5 to 0 eV": 0.27, "−0.3 to 0 eV": 0.42, "0 to 0.3 eV": 0.61, "0 to 1.5 eV": 0.94}, "shares_at_the_fermi_level_percent": {"Ti 3d": 84, "Se 4p": 10, "Ga 4p": 2, "the rest": 4}, "states_at_the_fermi_level_per_eV_per_atom_of_its_element": {"Ga 4s": 0.01, "Ga 4p": 0.11, "Ti 3d": 0.8, "Se 4p": 0.058}}, "structure": {"cell": {"a": 3.612, "b": 9.155, "c": 9.631, "alpha": 103.76, "beta": 100.76, "gamma": 90.09}, "sites": [["Ga", "1a", 0, 0, 0], ["Ti", "1a", 0.2898, 0.4693, 0.9354], ["Ti", "1a", 0.5809, 0.1161, 0.5184], ["Ti", "1a", 0.6407, 0.4823, 0.6372], ["Ti", "1a", 0.9432, 0.4583, 0.2387], ["Ti", "1a", 0.9996, 0.819, 0.3536], ["Se", "1a", 0.0507, 0.3118, 0.4584], ["Se", "1a", 0.1262, 0.97, 0.6118], ["Se", "1a", 0.2047, 0.6537, 0.7648], ["Se", "1a", 0.3749, 0.2839, 0.1049], ["Se", "1a", 0.4532, 0.968, 0.2569], ["Se", "1a", 0.5285, 0.6262, 0.4141], ["Se", "1a", 0.7151, 0.2952, 0.7882], ["Se", "1a", 0.8635, 0.6425, 0.0826]], "relaxed_in": "r²SCAN", "starting_structure": "a guess, made by putting other elements into another crystal's structure, and relaxing or resizing it with learned potentials"}, "ground_state": {"method": "r²SCAN", "program": "our DFT code", "energy_above_hull_meV_per_atom": 53, "magnetic_order": "ferromagnetic"}, "notes_on_the_results": {"notes": ["Part of Ga 4p lies far down, among the s bands, which pull its lower mark down to −14.0 eV, and can pull its centre too, which comes out at −5.29 eV, so neither is given as a value.", "Within 1.5 eV of the Fermi level the density of states, per eV and atom and averaged over about 0.1 eV, is highest (1.18) at +1.10 eV. Within 1.5 eV of the Fermi level it is lowest (0.073) at −1.15 eV.", "The remaining notes are on the crystal's structure and ground state.", "The crystal's relaxation began in space group C2/m with 14 atoms in the primitive cell, and didn't keep that symmetry."]}, "run_times": {"this_property": ["Our DFT code, r²SCAN single point with density of states (28 atoms, 96 k-points, 560-point k-mesh for the density of states, spin-polarised): 22 min on 16 vCPUs (AMD EPYC)."]}}